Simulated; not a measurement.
{"formula": "Sc5Sn2Sb", "space_group": "I4/mcm", "property": "orbital make-up of the electronic states", "method": {"name": "r²SCAN, with Löwdin's projections of the states", "program": "our DFT code", "known_error": "In our tests on 61 crystals, our DFT code and VASP agreed within 0.05 eV on a centre and 1 point on a share nine times in ten, but another choice of orbitals often changes a share by 10 to 60% of itself, and typically moves a centre by 0.1 eV, or by 0.3 for an early metal's d and 0.7 for a metal's p."}, "notes": ["Our DFT code projects the states on free atoms' orbitals, made orthogonal by Löwdin's method, and our own script averages over energy, so counts and shares are approximate.", "A shell's centre is the mean energy of the middle 80% of its filled states, over all its element's atoms, and its marks are the means around their 10% and 90% points. Its count includes its share of the bonds, so a formally empty shell has one too.", "Energies are from the Fermi level, and states are counted down to −17 eV. A shell may have gaps between its marks, so its centre is a mean and needn't be a level. Weight in a distant band can pull a mark far out, and the centre too.", "Densities of states are of both spins, and are converged to about 5%, except beside narrow peaks and in dips. Those at the Fermi level are averaged over about 0.1 eV, so beside a steep edge they take in its tail.", "The rest of the states lies in shells that aren't named, such as most elements' outer s, or in no orbital, as between the atoms. Most metals' empty p shells aren't projected on, so their neighbours' counts and shares take in part of that weight.", "The d shell of Sc is wide enough to take in part of the neighbours' states, so its weight in the filled states and at the Fermi level can be too high.", "These states are calculated without spin–orbit coupling, which would split Sb 5p and Sn 5p.", "The remaining notes are on the crystal's structure and ground state.", "r²SCAN can give a metal moments that are too large, or that the real one lacks, and can choose the wrong order."], "values": {"filled_shells": {"Sc 3d": {"electrons_per_atom": 1.9, "centre_eV": -1.48, "lower_mark_eV": -4.8, "upper_mark_eV": -0.2}, "Sn 5s": {"electrons_per_atom": 1.4, "centre_eV": -7.81, "lower_mark_eV": -9.0, "upper_mark_eV": -5.0}, "Sn 5p": {"electrons_per_atom": 3.3, "centre_eV": -2.52, "lower_mark_eV": -4.8, "upper_mark_eV": -1.0}, "Sb 5s": {"electrons_per_atom": 1.6, "centre_eV": -10.04, "lower_mark_eV": -10.3, "upper_mark_eV": -8.2}, "Sb 5p": {"electrons_per_atom": 4.0, "centre_eV": -3.31, "lower_mark_eV": -4.5, "upper_mark_eV": -1.8}}, "states_at_the_fermi_level_per_eV_per_atom": 0.79, "mean_states_per_eV_per_atom_in_ranges_from_the_fermi_level": {"−1.5 to 0 eV": 0.61, "−0.3 to 0 eV": 0.81, "0 to 0.3 eV": 0.76, "0 to 1.5 eV": 0.83}, "shares_at_the_fermi_level_percent": {"Sc 3d": 84, "Sn 5p": 7, "Sb 5p": 1, "the rest": 8}, "states_at_the_fermi_level_per_eV_per_atom_of_its_element": {"Sc 3d": 1.07, "Sn 5s": 0.008, "Sn 5p": 0.21, "Sb 5s": 0.005, "Sb 5p": 0.049}}, "structure": {"cell": {"a": 7.593, "c": 13.009}, "sites": [["Sc", "4c", 0, 0, 0], ["Sc", "16l", 0.1574, 0.6574, 0.1525], ["Sn", "8h", 0.3565, 0.8565, 0], ["Sb", "4a", 0, 0, 0.25]], "relaxed_in": "r²SCAN", "starting_structure": "a guess, made by putting other elements into a known structure and scaling its cell"}, "ground_state": {"method": "r²SCAN", "program": "our DFT code", "energy_above_hull_meV_per_atom": 92, "magnetic_order": "ferromagnetic"}, "notes_on_the_results": {"notes": ["Within 1.5 eV of the Fermi level the density of states, per eV and atom and averaged over about 0.1 eV, is highest (1.22) at +0.60 eV. Within 1.5 eV of the Fermi level it is lowest (0.19) at −1.15 eV."]}, "run_times": {"this_property": ["Our DFT code, r²SCAN single point with density of states (16 atoms, 6×6×6 k-mesh, 10×10×10 k-mesh for the density of states, spin-polarised): 67 s on 16 vCPUs (AMD EPYC)."]}}